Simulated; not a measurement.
{"material": "amorphous Ge₂₁S₇₉", "family": "chalcogenide glasses", "design": {"Ge": 21, "As": 0, "Sb": 0, "Si": 0, "Ga": 0, "chalcogens": {"S": 100}}, "nominal_atomic_percent": {"Ge": 21, "S": 79.0}, "method": "One small cell of this glass, which a learned potential quenched from the melt. r²SCAN-D3 in the DFT code relaxed the atoms without spin, in a cell whose volume the potential had set, and HSE06 was run on the result. A gap lies between a cell's highest filled and lowest empty levels at Γ. The gap without tail states leaves about four orbitals per hundred atoms out of each band. The formation energy is from the elements' crystals, with no correction. The quench is many orders of magnitude faster than any real melt's, and the glass has no hydrogen or pores, so a deposited film may be denser or lighter. This composition may crystallise or unmix when it is really melted. In tests r²SCAN-D3 lowered the potential's resting cells by 20 to 75 meV/atom, so the potential's structures are approximate.", "check_against_measurements": "None of these values has been checked against measurements.", "atoms_in_the_cell": {"Ge": 17, "S": 64}, "shows_crystalline_order": false, "formation_energy_ev_per_atom": -0.159, "r2scan_gap_ev": 1.864, "r2scan_gap_without_tail_states_ev": 2.389, "hse06_gap_ev": 2.616, "hse06_gap_without_tail_states_ev": 3.156, "relaxation": {"converged": true, "steps": 34, "energy_change_ev": -2.161, "largest_force_left_ev_per_angstrom": 0.056}, "structure_from_the_learned_potential": {"cubic_cell_side_angstrom": 13.4, "positions_angstrom": {"Ge": [[11.312, 7.776, 5.748], [4.396, 11.442, 3.284], [6.851, 7.666, 1.726], [2.459, 2.454, 5.547], [12.419, 10.686, 7.351], [0.092, 11.159, 12.37], [12.0, 5.41, 12.9], [1.515, 4.298, 11.301], [10.073, 2.615, 0.373], [7.333, 2.756, 1.392], [9.669, 8.948, 8.345], [0.636, 2.571, 8.391], [1.472, 12.545, 9.392], [1.034, 10.748, 2.267], [12.122, 2.528, 11.142], [12.371, 8.836, 0.185], [7.224, 11.209, 1.526]], "S": [[5.636, 0.886, 9.628], [9.224, 8.328, 6.246], [5.572, 1.374, 1.326], [5.926, 13.298, 7.834], [11.371, 6.597, 3.839], [7.251, 5.544, 7.959], [0.781, 5.865, 12.728], [6.221, 10.905, 4.54], [9.129, 1.702, 2.193], [1.119, 3.24, 2.697], [12.036, 1.836, 9.022], [1.811, 11.623, 0.339], [5.315, 7.861, 3.355], [9.194, 11.775, 6.955], [4.742, 1.931, 12.948], [13.049, 12.199, 3.363], [1.29, 1.348, 1.914], [10.782, 4.767, 6.575], [5.204, 4.297, 5.79], [1.078, 4.647, 9.151], [8.22, 12.501, 13.375], [7.361, 0.527, 10.642], [5.739, 7.37, 13.196], [11.083, 12.514, 7.268], [8.547, 10.86, 8.688], [4.016, 3.838, 13.364], [9.131, 7.383, 9.848], [2.606, 0.219, 5.226], [11.632, 3.995, 1.18], [0.386, 2.863, 6.19], [8.136, 5.874, 2.214], [8.376, 9.279, 1.548], [1.156, 11.34, 7.535], [11.545, 10.915, 0.06], [4.125, 0.226, 3.83], [13.046, 12.553, 10.69], [11.122, 4.661, 4.556], [7.558, 12.146, 3.554], [4.446, 10.777, 9.42], [3.101, 11.657, 10.714], [4.48, 11.852, 7.685], [10.954, 1.102, 12.402], [6.68, 4.477, 2.692], [3.795, 7.668, 0.449], [7.157, 7.073, 9.349], [11.21, 4.572, 10.996], [2.615, 10.211, 3.768], [0.38, 9.011, 11.843], [6.946, 12.234, 11.761], [12.547, 9.599, 5.396], [8.2, 3.452, 12.859], [10.812, 7.268, 13.357], [0.779, 2.33, 11.997], [4.02, 3.133, 7.026], [3.747, 4.488, 11.434], [3.74, 6.953, 2.355], [11.787, 9.309, 8.973], [11.999, 6.284, 7.283], [2.319, 1.171, 8.857], [5.022, 11.078, 1.162], [12.852, 0.453, 2.165], [5.543, 5.998, 6.858], [0.036, 8.714, 2.137], [2.884, 3.606, 3.674]]}}, "structure_relaxed_by_dft": {"cubic_cell_side_angstrom": 13.4, "positions_angstrom": {"Ge": [[11.17, 7.678, 5.864], [4.222, 11.519, 3.215], [6.826, 7.552, 1.547], [2.718, 2.517, 5.589], [12.157, 10.573, 7.623], [0.038, 11.39, 12.514], [12.042, 5.652, 12.695], [1.554, 4.431, 11.184], [10.063, 2.987, 0.31], [7.355, 3.11, 1.375], [9.289, 8.747, 8.425], [0.714, 2.538, 8.345], [1.324, 12.49, 9.514], [0.879, 10.915, 2.425], [12.094, 2.689, 11.055], [12.369, 9.032, 0.165], [7.084, 11.292, 1.518]], "S": [[5.899, 0.411, 9.979], [9.022, 7.946, 6.376], [5.705, 1.58, 1.288], [5.729, 13.283, 8.055], [11.056, 6.742, 3.822], [7.792, 4.518, 8.485], [0.791, 6.13, 12.438], [5.987, 11.009, 4.519], [9.216, 2.121, 2.166], [0.994, 3.411, 2.858], [12.045, 1.961, 8.945], [1.549, 12.075, 0.625], [4.859, 7.971, 2.541], [9.121, 11.522, 6.876], [4.663, 1.958, 13.003], [13.331, 12.442, 3.817], [0.752, 1.659, 1.79], [10.795, 4.697, 6.306], [5.919, 2.843, 6.482], [1.235, 4.624, 8.996], [8.321, 12.628, 0.217], [7.892, 0.127, 10.551], [6.29, 6.808, 12.889], [10.848, 12.398, 7.569], [8.126, 10.662, 8.464], [3.793, 3.847, 0.042], [8.606, 7.329, 10.032], [3.215, 0.317, 5.453], [11.711, 4.296, 1.025], [0.569, 2.787, 6.15], [7.954, 6.054, 2.782], [8.173, 9.33, 1.483], [0.934, 11.092, 7.82], [11.458, 11.062, 0.088], [3.639, 0.251, 3.403], [12.96, 12.753, 10.835], [11.458, 4.763, 4.393], [7.323, 12.244, 3.549], [4.312, 10.666, 9.722], [2.954, 11.791, 10.891], [4.478, 11.472, 7.936], [10.814, 1.396, 12.329], [6.489, 4.601, 2.791], [4.666, 8.098, 12.762], [7.019, 6.247, 9.303], [11.204, 4.733, 10.858], [2.563, 10.141, 3.705], [0.525, 9.298, 11.971], [8.226, 11.86, 11.679], [12.294, 9.578, 5.619], [8.217, 3.968, 12.905], [10.847, 7.488, 13.118], [0.726, 2.545, 11.956], [4.026, 3.517, 7.117], [3.749, 4.614, 11.559], [3.583, 7.482, 0.962], [11.396, 9.122, 9.138], [12.028, 6.103, 7.204], [2.275, 1.031, 8.884], [4.903, 11.334, 1.084], [12.64, 0.537, 2.6], [7.159, 4.445, 6.49], [13.302, 8.883, 2.183], [2.921, 3.489, 3.574]]}}, "run_times": ["a learned potential's quench at 0.5 K/ps in LAMMPS, 4 melts to a run, 4 runs (400 atoms): 6,098 to 6,689 s each on 4 vCPUs (AMD EPYC).", "a learned potential's quench of 6 small cells in LAMMPS (81 atoms): 247 s on 4 vCPUs (AMD EPYC).", "r²SCAN-D3 relaxation, 6 runs (81 atoms): 79 to 479 s each on 16 vCPUs (AMD EPYC, Intel Xeon).", "r²SCAN-D3 single point, 6 runs (81 atoms): 7 to 17 s each on 16 vCPUs (AMD EPYC, Intel Xeon).", "HSE06 single point, 5 runs (81 atoms): 17 to 48 s each on 16 vCPUs (AMD EPYC, Intel Xeon).", "HSE06 single point (81 atoms): 254 s on 16 vCPUs (Intel Xeon)."]}